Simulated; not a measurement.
{"property": "local vibrational modes of a defect", "host": "4H-SiC", "formula": "SiC", "defect": "Be on a site of Si paired with Sc on a site of Si", "symbol": "Be_Si–Sc_Si", "charge": "-1", "space_group_of_the_host": "P6_3mc", "series": ["Local modes of Be on a site of Si paired with another defect, in 4H-SiC", "Local modes of Be_Si–Sc_Si in 4H-SiC, by charge", "Local modes of Be_Si–Sc_Si(-1) across hosts"], "method": "Every value is calculated by DFT, and not measured, in the plane-wave PAW program VASP 6.6.1, and is in the meta-GGA r²SCAN unless it's under another method's name. The cell has 160 sites, on the lattice of r²SCAN in our DFT code, with one mean-value k-point, a cutoff of 500 eV and the PAW files Be, C_GW_new, Sc_sv_GW and Si. Its charge has a uniform background, and its forces no correction for that. Each run began with a rough one in PBEsol, from neutral atoms, whose mismatch in charge can set off a BRMIX warning there. The form and spin that it starts from were the lowest at this charge in HSE06, in a search of many sites, shapes and spins in our DFT code, on an earlier build, in which this charge is stable for some Fermi levels. That leaves out states whose carrier spreads into the host's bands. Such a search misses a lower form in about 4% of cases. r²SCAN relaxed that start, and moved the light atom (Be#1) by ±0.02 Å along three axes. The other force constants began as the perfect supercell's in r²SCAN, with guessed springs for new bonds. Those that a local mode needs were then calculated, by further moves along it, until at least 95% of it lay along calculated moves. That analysis is by our own code. To compare methods, r²SCAN, the screened hybrid HSE06 and the GGAs PBEsol and RPBE were each set to relax the defect in a cell of 96 sites with one k-point, and to move it there along the highest of those modes, up to three (only the highest of a degenerate set), allowing for a small change in their shape. All keep that one lattice. Each method's own would change its values. There is no dispersion term, spin–orbit coupling, temperature or zero-point expansion of the lattice.", "lab_check": "For modes of heavier atoms, r²SCAN passed a check against 45 measured lines in semiconductors, with none in an oxide. It found no mode for one. Its harmonic values of the rest were 2.0% off on average and 9% at worst, and its changes between defects in one host were 8% off, with the right sign in 269 of the 270 that were over 3%. HSE06 was about 2% off, and PBEsol and RPBE 3 to 4% too low. Over both H and heavier atoms, 45 isotope shifts were 4.6% off. Most of the measured lines were read in abstracts, reviews and tables, and no mode in a gap of the host's bands was among them.", "known_error": "Most defects' modes in such crystals differ by under 3% between this cell and a smaller one. But among those for which the smaller was given up, as here, they differed by up to 15%, and no cell larger than this one was tried. Harder PAW files at 950 eV changed 115 defects' modes by 0.5% on average and 7% at most. Moving every atom changed three defects' by at most 0.2%. A mode near a band's edge can count as local in one cell and not in another, and one can be missed if it's weakly localised, above all in a gap, or if it lies mostly on a displaced neighbour. Under 1,000 cm⁻¹ HSE06's values, which come from its forces, are now and then rough. ", "definitions": "A local mode here lies outside the perfect crystal's phonon bands (over 1% above their top, or in a gap and 2.5% clear of them), and has at least 30% of its kinetic energy on the light atoms and their neighbours. The defect's other atoms may have modes of their own, which are given apart, and only where they were calculated and lie over 2% above the bands. The point group is that of the atoms within about 3 Å of the defect, to 0.05 Å. Modes that it makes degenerate are given as one, at their mean, since the cell's shape and its k-points can split them, and can lower the point group too. Wavenumbers are harmonic unless they're called anharmonic, and are for each element's commonest isotope. Whether a mode shows in infrared absorption or Raman scattering isn't calculated. A light atom's force constants and own wavenumbers are with every other atom held, along its three principal axes, and aren't lines of a spectrum. Its quartiles are those of the wavenumbers among which its kinetic energy along that axis is shared once all atoms move. Inside the host's bands these are rough, since they rest mostly on the perfect crystal's force constants, and are no sharp lines. A small v is a vacancy.", "notes": ["In the search r²SCAN preferred a somewhat different structure, so in r²SCAN this one may be metastable.", "As r²SCAN relaxed it, a distance about the light atoms changed by 0.67 Å, so this may not be the searched form.", "A smaller cell, of 96 sites, was tried first and given up. A light atom's bond came out 7.6% off the search's.", "HSE06 has no values, as by our test it relaxed to another structure, or put the unpaired electrons elsewhere."], "structure_in_r²SCAN": {"shape": "One Be lies on a 4-fold site of Si, with 4 C at 1.77 to 2.09 Å. One Sc lies on a 4-fold site of Si, with 5 C at 2.10 to 2.92 Å. Those two atoms are 2.86 Å apart.", "point_group": "C1", "atoms_Å": {"Be#1": "0.000 0.000 0.000", "C#2": "-1.539 0.247 -0.844", "C#3": "-0.098 -0.116 1.805", "C#4": "1.456 0.789 -0.754", "C#5": "-0.194 -1.920 -0.810", "Sc#6": "-1.585 2.363 -0.272"}, "largest_force_left_eV/Å": 0.006}, "electrons_in_r²SCAN": {"net_spin_μB": 0, "least_gap_within_one_spin_at_the_k_point_eV": 0.79, "energies_of_other_net_spins_above_it_unrelaxed_with_96_sites_and_one_k_point_eV": {"2 μB": 0.53}}, "top_of_the_host's_phonon_bands_in_r²SCAN": "956 cm⁻¹, from the force constants of a perfect cell of 160 sites. Those lack the long-range field of the longest longitudinal optical waves, which may lie higher, or in a gap. Without that field a gap among the optical bands can also close, and a mode in it then isn't listed.", "local_modes": [{"r²SCAN_wavenumber_cm⁻¹": 702, "degeneracy": 1, "lies": "in the gap between the host's phonon bands, from 627 to 740 cm⁻¹", "motion": "It's mostly a motion of other atoms, with under a tenth of its kinetic energy on Be#1.", "shares_of_its_kinetic_energy": {"C#4": 0.39, "C#3": 0.13, "Be#1": 0.07, "C#2": 0.02}, "moves_for_a_longest_of_1": {"Be#1": "-0.47 -0.13 0.03", "C#2": "-0.20 -0.07 -0.12", "C#3": "-0.04 0.04 0.57", "C#4": "0.77 0.55 -0.33", "C#5": "0.09 0.04 0.08"}, "changes_of_bonds_with_those_moves": {"Be#1–C#2": -0.15, "Be#1–C#3": 0.51, "Be#1–C#4": 1.43, "Be#1–C#5": -0.23}, "isotopes_in_r²SCAN": [{"change": "¹³C in place of ¹²C at C#4", "wavenumber_cm⁻¹": 690, "shift_cm⁻¹": -11.8}], "by_method_with_96_sites_and_one_k_point_cm⁻¹": {"r²SCAN": 696, "PBEsol": 686, "RPBE": 694}, "methods'_range_as_%_of_their_mean": 1.4}], "light_atoms_in_r²SCAN": [{"atom": "Be#1", "neighbours_Å": {"C#2": 1.773, "C#3": 1.812, "C#4": 1.819, "C#5": 2.093}, "principal_axes": [{"axis": "-0.72 0.07 -0.69", "force_constant_eV/Å²": 14.0, "own_wavenumber_cm⁻¹": 651, "quartiles_cm⁻¹": [500, 620, 790]}, {"axis": "-0.69 -0.26 0.68", "force_constant_eV/Å²": 12.7, "own_wavenumber_cm⁻¹": 619, "quartiles_cm⁻¹": [470, 610, 730]}, {"axis": "-0.13 0.96 0.24", "force_constant_eV/Å²": 7.34, "own_wavenumber_cm⁻¹": 471, "quartiles_cm⁻¹": [450, 480, 490]}]}], "bonds_by_method_with_96_sites_and_one_k_point_Å": {"mean from Be#1 to C#2, C#3 and C#4": {"r²SCAN": 1.807, "PBEsol": 1.806, "RPBE": 1.803}}, "host_crystal": {"primitive_cell_Å": ["3.0779 0.0000 0.0000", "-1.5390 2.6655 0.0000", "0.0000 0.0000 10.0772"], "supercell_matrices": {"160 sites": [[0, 4, 0], [2, -1, -1], [-5, -2, 0]], "96 sites": [[4, 2, 0], [-2, 2, 0], [1, 2, 1]]}}, "run_times": ["r²SCAN relaxation, force constants and local modes, in VASP, in the small cell (96 atoms): 3,360 s on 16 vCPUs (AMD EPYC).", "r²SCAN relaxation, force constants and local modes, in VASP, in the main cell (160 atoms): 15,185 s on 16 vCPUs (AMD EPYC).", "r²SCAN relaxation and displacements, in VASP, in the small cell (96 atoms): 717 s on 16 vCPUs (AMD EPYC).", "HSE06 relaxation and displacements, in VASP, in the small cell (96 atoms): 2,904 s on 32 vCPUs (AMD EPYC).", "PBEsol relaxation and displacements, in VASP, in the small cell (96 atoms): 336 s on 16 vCPUs (AMD EPYC).", "RPBE relaxation and displacements, in VASP, in the small cell (96 atoms): 281 s on 16 vCPUs (AMD EPYC).", "r²SCAN single point at another spin, in VASP, in the small cell (96 atoms): 186 s on 16 vCPUs (AMD EPYC)."]}